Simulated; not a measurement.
{"property": "migration barrier, by several methods", "host": "GaAs", "host_structure": "zinc-blende", "defect": "interstitial Hf", "charge": 1, "unpaired_electrons": 3, "definition": "The highest point of the lowest path that was found on which the guest can travel without end in at least one direction, counted from the defect's lowest form (a form is a relaxed local minimum), at a fixed charge and spin. As for diffusion in equilibrium, the path needn't pass through that form, though a guest that starts there has to get out of it first. The guest may take a host atom's site while that atom stays beside it (within 3.3 Å for the lowest form, unless the path has a lower one, and about 4.7 Å on the way, or 0.3 Å more in the larger cell). It leaves out the energy to form the defect, and any trapping at others. That path is r²SCAN's, for travel in all three dimensions. A rough first look in r²SCAN tried the charges +2, +1 and 0. This one was taken as the lowest of those over part of the gap. It needn't be the stable one at a given Fermi level.", "in_every_method": "The structures are r²SCAN's, in fixed supercells on the host's r²SCAN lattice, and the other methods' values are at those. A method shares the doubts of those that it builds on. There is no zero-point, thermal or spin–orbit term, and the two functionals have no added dispersion term. The number of unpaired electrons is held. A charged cell has a uniform background, and no correction, which would nearly cancel in a barrier.", "check_against_measurements": "The measured barriers were of guests and vacancies, mostly in silicon, all under 2.1 eV, and none of a halogen. RPA+ and CCSD(T) came no nearer than r²SCAN. The search can miss a lower form or path, which no later method would mend, and a measured barrier can include trapping or be along a harder direction.", "methods": [{"method": "r²SCAN", "program": "dft", "how": "Plane-wave PAW DFT, on the host's r²SCAN lattice, with the supercell fixed and all atoms free. Forms were relaxed from many starts and joined by climbing-image elastic bands, in r²SCAN at 420 eV, in 64 sites with 2×2×2 k-points. The search then went on from its low forms and hops in 216 sites with one mean-value k-point. In all it took 171 relaxations and 90 bands in r²SCAN. r²SCAN's barrier is from single points on the deciding structures, at 520 eV with 2×2×2 k-points. Those runs were made earlier, and aren't among the times below.", "known_error": "It missed 20 measured barriers in covalent semiconductors by 0.11 eV on average (at worst 0.75 too low).", "doubts": ["Some of these results are doubtful; see the notes after them."], "barrier_eV": 1.72, "notes_on_the_results": {"doubts": ["The search reached its limit of time before it had tried every likely hop, so a lower path is likelier than usual.", "If the spin changes on the way, to 1 unpaired electrons, the barrier in r²SCAN could be as low as 0.88 eV. The crossing between the spins wasn't calculated."]}}, {"method": "HSE06", "program": "dft", "how": "r²SCAN's value, plus the change from r²SCAN to HSE06 in self-consistent single points, in 64 sites at 520 eV with 2×2×2 k-points.", "known_error": "It missed 20 measured barriers in covalent semiconductors by 0.14 eV on average (at worst 0.76 too low).", "barrier_eV": 1.87}, {"method": "RPA+ on r²SCAN's orbitals", "program": "dft", "how": "r²SCAN's value, plus the change from r²SCAN to exact exchange with random-phase correlation and a local short-range correction, evaluated once on r²SCAN's orbitals. That is for the whole cell of 64 sites at 500 eV, without the cores' correlation, at the one k-point (½, ½, 0).", "known_error": "It missed 19 measured barriers in covalent semiconductors by 0.11 eV on average (at worst 0.78 too low). Another k-point moved its change by up to 0.24 eV in a test with a small gap, and by 0.03 or less in four others.", "barrier_eV": 1.82, "each_run_with_its_scf": ["30.3 minutes on 60 vCPUs, with 34 GiB", "58.0 minutes on 60 vCPUs, with 34 GiB"]}, {"method": "RPA+ on HSE06's orbitals", "program": "dft", "how": "HSE06's value, plus the change from HSE06 to exact exchange with random-phase correlation and a local short-range correction, evaluated once on HSE06's orbitals. That is for the whole cell of 64 sites at 500 eV, without the cores' correlation, at the one k-point (½, ½, 0).", "known_error": "It missed 20 measured barriers in covalent semiconductors by 0.11 eV on average (at worst 0.77 too low). Other k-points moved its change by up to 0.05 eV in five hops in Si and Ge.", "barrier_eV": 1.82, "each_run_with_its_scf": ["47.1 minutes on 60 vCPUs, with 49 GiB", "76.8 minutes on 60 vCPUs, with 49 GiB"]}, {"method": "CCSD(T) embedded in RPA+", "program": "dft", "how": "The value in RPA+ on HSE06's orbitals, plus the change when coupled cluster with singles, doubles and perturbative triples replaces it for a region around the defect, in the same cell and at the same k-point. It keeps about 8 to 11 virtual natural orbitals for each occupied one, with an MP2 correction for more. The rest of the crystal stays in RPA+.", "known_error": "It missed 20 measured barriers in covalent semiconductors by 0.11 eV on average (at worst 0.73 too low). A larger region or more virtual orbitals moved it by up to 0.03 eV in five simple closed-shell hops.", "why_null": "It wasn't run, since a region of whole shells, with all the nearest neighbours of the atoms that change, would have over about 33 occupied orbitals, the limit that was set for these machines' memory.", "barrier_eV": null}], "structures": {"about": "r²SCAN's places in the smaller cell, in Å, of the atoms near the change, at the minimum and then at the saddle, where like atoms are paired by nearness. The saddle needn't lie beside the minimum, so the arrows needn't show a single hop, and an atom's periodic image may be nearer to the guest than the place that is shown.", "unit_cell_ang": [[5.667, 0.0, 0.0], [0.0, 5.667, 0.0], [0.0, 0.0, 5.667]], "supercell_ang": [[0.0, -11.334, 0.0], [-11.334, 0.0, 0.0], [0.0, 0.0, -11.334]], "atoms": ["Hf 0.00 0.00 0.00 → -0.71 -0.64 0.65", "As -2.88 0.00 0.00 → -3.07 0.05 -0.05", "As 0.00 0.00 2.88 → 0.08 0.02 3.03", "As 0.00 -2.88 0.00 → 0.08 -3.02 -0.02", "Ga -1.54 1.54 1.54 → -1.52 1.73 1.49", "Ga -1.54 -1.54 -1.54 → -1.52 -1.49 -1.73", "Ga 1.54 1.54 -1.54 → 1.32 1.34 -1.33", "Ga 1.54 -1.54 1.54 → 1.69 -1.52 1.52", "As 0.00 0.00 -2.88 → 0.00 0.00 -2.92", "As 0.00 2.88 0.00 → 0.00 2.92 0.00", "As 2.88 0.00 0.00 → 2.88 -0.01 0.01"]}, "run_times": ["r²SCAN single point, in the DFT code, 2 runs (65 atoms): 78 s each on 16 vCPUs (AMD EPYC).", "HSE06 single point, in the DFT code, 2 runs (65 atoms): 512 to 812 s each on 16 vCPUs (AMD EPYC).", "RPA+ single point on r²SCAN's orbitals, in the DFT code, 2 runs (65 atoms): 1,818 to 3,485 s each on 60 vCPUs (AMD EPYC, Intel Xeon).", "RPA+ single point on HSE06's orbitals, in the DFT code, 2 runs (65 atoms): 2,829 to 4,609 s each on 60 vCPUs (AMD EPYC, Intel Xeon)."]}